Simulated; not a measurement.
{"material": "Fm-3m HfO₂(111) on Imma Zn₂SnO₄(101) [spinel (111)]", "family": "junctions of semiconductors and insulators", "design": {"substrate": "Zn2SnO4", "film": "HfO2 Fm-3m", "fit": 1}, "method": "One abrupt interface between two stoichiometric slabs in vacuum, at 0 K, with the film strained to the substrate. Indices are on the axes of each space group's standard setting. Each crystal was relaxed beforehand in r²SCAN+rVV10 in VASP. The learned potential PET-MAD ranked its faces and endings, and with D3 chose the arrangement, and but for magnetic metals and some other magnets set the film's thinning and inner displacements and each slab's far face, which DFT holds as they are. r²SCAN+rVV10 in our DFT code (PAW, 480 eV, dipole correction) relaxed up to 6 Å on each side of the interface, and the same atoms of each slab alone, for up to three pairs of endings. The values are those of the pair with the highest work of separation less the cost of its two cuts, which is the potential's less what the bare slabs gain in DFT. Band edges are those of the unstrained bulk crystals in HSE06, plus any spin–orbit shift from r²SCAN in VASP, lined up by the atoms' potentials in each slab's middle, and followed to the interface along any field there.", "check_against_measurements": {"summary": "The valence offsets were compared with published measurements on 103 pairs, whatever face was measured, and the conduction offsets on 40, many of them derived from measured gaps. They were 0.91 and 0.93 eV off (root mean square). Half of the valence offsets were within 0.38 eV, but 19 missed by over 1 eV, and the worst by 3.9 eV. Sorted afterwards, those with a face that is said to be made neutral by a partly filled plane, or with a warning of a field, did no better than predicting no change, and those with a gap of over 6 eV were about 1.2 eV off. The work and the dipole are unchecked. About a fifth of the library was added after this comparison: most of its magnets, ordered alloys and semimetals, every crystal of over 24 atoms, and those with Pr, Nd or a noble gas.", "properties": {"valence offset": {"bar": "missed, with a mean error in a change of 0.92 eV, against a bar of 0.35 and 1.76 for predicting no change", "least_change_taken_as_resolved": "0.95 eV"}, "conduction offset": {"bar": "missed, with a mean error in a change of 0.70 eV, against a bar of 0.35 and 1.42 for predicting no change", "least_change_taken_as_resolved": "0.95 eV"}}}, "known_limit": "Our DFT code often warns that a k-mesh, which is shifted off Γ, lacks the crystal's symmetry. For 107 bulk crystals with that warning, the HSE06 gaps were within 0.1 eV of VASP's. Its effect on the slabs is untested.", "warnings": ["Zn₂SnO₄ is a small ordered cell, which stands for a crystal whose mixed atoms are usually disordered. Its gap and band edges may differ from a random one's by a few tenths of an eV.", "Nothing tests how far the two crystals would react in time, or whether this interface could be grown. Other faces, endings or oxygen contents can give very different values."], "caution": "Some of these results are doubtful; see the notes after them.", "substrate": {"formula": "Zn2SnO4", "space_group": "Imma", "lattice_lengths_A": [5.984, 6.236, 8.66], "face": "(101)", "cells_in_the_ending": 2, "outer_planes_before_relaxing": "Zn, Zn₂ at 0.7 Å, O₈ at 1.3 Å, Zn₂Sn₄ at 2.5 Å", "on_the_relaxed_bare_face": "each element's outermost atom lies at a depth of 0.0 Å for Zn, 0.9 Å for O and 2.1 Å for Sn", "hse06_gap_eV": 2.82, "r2scan_rvv10_gap_without_spin_orbit_coupling_eV": 1.53, "spin_orbit_coupling_included": true, "bare_ionisation_energy_eV": 6.17, "bare_electron_affinity_eV": 3.35}, "film": {"formula": "HfO2", "space_group": "Fm-3m", "lattice_lengths_A": [5.038, 5.038, 5.038], "face": "(111)", "cells_in_the_ending": 1, "outer_planes_before_relaxing": "O, Hf at 0.7 Å, O at 1.5 Å, O at 2.9 Å", "on_the_relaxed_bare_face": "each element's outermost atom lies at a depth of 0.0 Å for O and 0.8 Å for Hf", "note": "The lattice lengths are the unstrained crystal's, and the bare levels the strained film's.", "hse06_gap_eV": 5.43, "r2scan_rvv10_gap_without_spin_orbit_coupling_eV": 4.29, "spin_orbit_coupling_included": true, "bare_ionisation_energy_eV": 7.89, "bare_electron_affinity_eV": 2.46}, "fit": "6 cells of HfO₂(111) on 2 of Zn₂SnO₄(101), with [1-21] along [1-1-1], in 65.6 Å² and 266 atoms; the film is strained by +1.1% and −1.5% in the plane and +0.4% along its normal", "values": {"valence_offset_eV": -2.44, "conduction_offset_eV": 0.17, "work_of_separation_J_per_m2": 0.9, "shortest_distance_across_A": 1.86, "interface_dipole_eV": -0.72, "alignment": "straddling (type I), with the lower conduction edge in Zn₂SnO₄ and the higher valence edge in Zn₂SnO₄"}, "standard_errors": {}, "definitions": {"valence_offset_eV": "The film's valence edge less the substrate's.", "conduction_offset_eV": "The film's conduction edge less the substrate's.", "work_of_separation_J_per_m2": "The energy to part the interface into two relaxed slabs, with the film still strained.", "shortest_distance_across_A": "The shortest distance between an atom of the substrate and one of the film.", "interface_dipole_eV": "How far joining raises the film's levels against the substrate's, from where a common vacuum level puts them."}, "search": ["the learned potential PET-MAD, with D3's dispersion, relaxed 32 placings, and has a work of separation of 1.02 J/m² for this one", "Zn₂SnO₄(101) is made neutral by a partly filled outer plane, and ends, before relaxing and in 2 cells of its face, in Zn, Zn₂ at 0.7 Å, O₈ at 1.3 Å, Zn₂Sn₄ at 2.5 Å", "HfO₂ ends, before relaxing and in one cell of its face, in O, Hf at 0.7 Å, O at 1.5 Å, O at 2.9 Å", "Zn₂SnO₄'s indices are on its ordered cell's axes, and its (101) is the (111) face of its parent spinel"], "other_endings": [], "bonding": "shortest distance across 1.86 Å (O–Zn, the film's atom first); contacts within 1.17 times their covalent radii and 0.7 Å of both atoms' shortest: O–Zn 3.0 per nm² at 1.86–2.11 Å", "structure": {"cell_A": [[-2.939, 5.365, 0.0], [-9.296, -5.365, 0.0], [0.0, 0.0, 60.48]], "symbols": "Zn Zn Zn O O O O O O O O Zn Sn Sn Zn Sn Sn O O O O O O O O Zn Zn Zn Zn Zn Zn O O O O O O O O Zn Sn Sn Zn Sn Sn O O O O O O O O Zn Zn Zn Zn Zn Zn O O O O O O O O Zn Sn Sn Zn Sn Sn O O O O O O O O Zn Zn Zn Zn Zn Zn O O O O O O O O Zn Sn Sn Zn Sn Sn O O O O O O O O Zn Zn Zn Zn Zn Zn O O O O O O O O Zn Sn Sn Zn Sn Sn O O O O O O O O Zn Zn Zn O Hf O O Hf O O Hf O O Hf O O Hf O O Hf O O Hf O O Hf O O Hf O O Hf O O Hf O O Hf O O Hf O O Hf O O Hf O O Hf O O Hf O O Hf O O Hf O O Hf O O Hf O O Hf O O Hf O O Hf O O Hf O O Hf O O Hf O O Hf O O Hf O O Hf O O Hf O O Hf O O Hf O O Hf O O Hf O O Hf O O Hf O O Hf O O Hf O O Hf O O Hf O O Hf O", "substrate_atoms": 140, "positions_from_the_learned_potential_A": [[-8.64, -0.34, 7.83], [-8.95, -3.84, 8.67], [-5.72, 1.66, 8.64], [-1.22, 0.62, 8.89], [-8.89, -1.94, 8.75], [-7.39, 0.72, 8.71], [-5.74, 3.48, 8.84], [-10.18, 0.59, 8.72], [-4.17, 0.65, 8.85], [-2.55, 3.33, 8.92], [-5.85, -1.99, 8.98], [-7.27, -1.12, 10.17], [-8.78, 1.63, 10.0], [-10.42, -1.15, 10.02], [-4.16, 4.21, 9.81], [-2.67, 1.54, 9.93], [-4.25, -1.08, 9.92], [-8.86, -0.19, 11.06], [-2.79, -0.18, 11.13], [-10.46, -2.86, 11.17], [-7.3, 2.49, 11.16], [-7.28, -2.9, 11.19], [-11.84, -0.32, 11.18], [-4.04, 2.52, 11.14], [-5.73, -0.32, 11.2], [-8.88, -3.86, 11.81], [-5.61, 1.56, 11.78], [-5.78, -1.98, 12.46], [-2.7, 3.38, 12.42], [-8.97, -0.12, 13.15], [-2.85, -0.12, 13.15], [-10.57, -1.11, 13.76], [-8.87, 1.76, 13.76], [-4.45, -1.11, 13.76], [-2.76, 1.76, 13.76], [-7.32, -1.1, 13.76], [-4.14, 4.26, 13.76], [-8.91, -3.78, 13.77], [-5.74, 1.59, 13.77], [-7.31, 2.52, 14.92], [-5.84, -0.16, 14.92], [-7.43, -2.85, 14.92], [-10.49, -2.85, 14.92], [-11.96, -0.16, 14.92], [-4.25, 2.52, 14.92], [-5.95, -1.91, 16.07], [-2.77, 3.45, 16.07], [-10.48, 0.78, 16.07], [-4.37, 0.78, 16.07], [-7.23, 0.78, 16.08], [-8.93, -2.08, 16.08], [-1.11, 0.78, 16.08], [-5.75, 3.28, 16.08], [-8.84, -0.2, 16.68], [-2.72, -0.2, 16.68], [-5.85, 1.65, 17.38], [-9.03, -3.71, 17.38], [-6.04, -1.86, 18.07], [-2.86, 3.51, 18.07], [-7.64, -2.84, 18.68], [-5.95, 0.02, 18.68], [-4.47, 2.52, 18.68], [-12.06, 0.02, 18.68], [-7.33, 2.53, 18.69], [-10.51, -2.84, 18.69], [-8.93, -0.15, 18.69], [-2.81, -0.15, 18.69], [-4.38, 0.79, 19.84], [-5.85, 3.47, 19.84], [-7.44, 0.79, 19.84], [-10.5, 0.79, 19.84], [-9.03, -1.9, 19.84], [-1.33, 0.79, 19.84], [-5.96, 1.72, 20.99], [-9.14, -3.65, 20.99], [-7.56, -0.96, 20.99], [-4.38, 4.41, 20.99], [-4.3, -0.95, 21.0], [-8.94, 1.55, 21.0], [-10.42, -0.95, 21.0], [-2.82, 1.55, 21.0], [-5.91, -1.94, 21.61], [-2.73, 3.43, 21.61], [-2.92, -0.08, 22.3], [-9.04, -0.08, 22.3], [-6.05, 1.77, 23.0], [-9.23, -3.59, 23.0], [-7.66, 0.79, 23.61], [-3.02, -1.71, 23.61], [-1.54, 0.79, 23.61], [-9.14, -1.71, 23.61], [-4.4, 0.8, 23.61], [-10.52, 0.8, 23.61], [-6.0, -1.88, 23.62], [-2.82, 3.48, 23.62], [-4.4, 4.42, 24.76], [-2.93, 1.73, 24.76], [-4.52, -0.95, 24.76], [-7.58, -0.95, 24.76], [-9.04, 1.73, 24.76], [-10.63, -0.95, 24.76], [-3.03, -0.02, 25.91], [-9.15, -0.02, 25.91], [-7.57, 2.67, 25.92], [-10.75, -2.69, 25.92], [-4.32, 2.68, 25.92], [-6.01, -0.18, 25.92], [-7.49, -2.69, 25.92], [-12.13, -0.18, 25.92], [-5.91, 1.69, 26.51], [-9.09, -3.68, 26.65], [-2.84, 3.57, 27.28], [-6.18, -1.83, 27.23], [-3.06, 0.04, 27.91], [-9.27, 0.01, 27.96], [-4.7, -0.92, 28.41], [-2.99, 1.9, 28.48], [-10.84, -0.93, 28.6], [-6.25, -3.47, 28.5], [-4.37, 4.46, 28.49], [-7.61, -0.95, 28.52], [-6.0, 1.74, 28.51], [-9.19, -3.59, 28.64], [-10.72, -2.63, 29.98], [-9.3, -5.34, 29.82], [-4.46, 2.7, 29.58], [-4.67, -2.67, 29.5], [-6.09, -0.04, 29.61], [-7.69, -2.7, 29.82], [-3.08, 3.59, 30.77], [-6.11, -1.76, 30.7], [-4.69, 0.97, 30.84], [-7.78, -4.45, 30.92], [-1.43, 0.95, 30.93], [-6.02, 3.49, 30.7], [-7.49, 0.95, 30.79], [-9.12, -1.86, 30.96], [-3.0, -0.01, 31.28], [-9.1, -0.01, 31.31], [-6.22, 1.94, 31.79], [-10.03, -1.5, 52.65], [-11.04, 0.23, 51.84], [-8.98, 0.27, 51.11], [-11.04, 0.24, 49.7], [-9.0, 0.25, 48.96], [-10.06, -1.55, 48.22], [-9.02, 0.21, 46.76], [-10.07, -1.57, 46.03], [-11.05, 0.22, 45.29], [-10.08, -1.58, 43.84], [-11.05, 0.22, 43.1], [-9.01, 0.22, 42.37], [-11.06, 0.21, 40.92], [-9.01, 0.22, 40.18], [-10.07, -1.57, 39.45], [-9.06, 0.18, 37.96], [-10.09, -1.58, 37.3], [-11.16, 0.21, 36.44], [-10.06, -1.53, 35.1], [-11.15, 0.24, 34.31], [-9.04, 0.17, 33.45], [-6.93, 0.29, 52.65], [-7.94, 2.02, 51.84], [-5.88, 2.06, 51.11], [-7.94, 2.03, 49.7], [-5.9, 2.03, 48.96], [-6.96, 0.24, 48.22], [-5.92, 2.0, 46.76], [-6.97, 0.22, 46.03], [-7.95, 2.01, 45.29], [-6.98, 0.21, 43.84], [-7.95, 2.0, 43.1], [-5.91, 2.01, 42.37], [-7.96, 2.0, 40.92], [-5.92, 2.0, 40.18], [-6.97, 0.22, 39.45], [-5.91, 1.99, 37.97], [-6.99, 0.18, 37.26], [-7.98, 1.96, 36.56], [-7.04, 0.18, 35.09], [-8.02, 1.96, 34.47], [-5.94, 1.92, 33.62], [-7.01, -3.29, 52.65], [-8.02, -1.56, 51.84], [-5.96, -1.51, 51.11], [-8.02, -1.55, 49.7], [-5.98, -1.54, 48.96], [-7.04, -3.33, 48.22], [-6.0, -1.58, 46.76], [-7.05, -3.36, 46.03], [-8.03, -1.57, 45.29], [-7.06, -3.37, 43.84], [-8.03, -1.57, 43.1], [-5.99, -1.57, 42.37], [-8.04, -1.58, 40.92], [-6.0, -1.57, 40.18], [-7.05, -3.35, 39.45], [-6.0, -1.6, 37.98], [-7.1, -3.38, 37.28], [-8.03, -1.61, 36.49], [-7.05, -3.45, 35.11], [-8.02, -1.6, 34.34], [-6.01, -1.65, 33.64], [-3.83, 2.08, 52.65], [-4.85, 3.81, 51.84], [-2.78, 3.85, 51.11], [-4.84, 3.81, 49.7], [-2.8, 3.82, 48.96], [-3.86, 2.03, 48.22], [-2.82, 3.79, 46.76], [-3.88, 2.0, 46.03], [-4.85, 3.8, 45.29], [-3.88, 2.0, 43.84], [-4.86, 3.79, 43.1], [-2.81, 3.8, 42.37], [-4.86, 3.79, 40.92], [-2.82, 3.79, 40.18], [-3.87, 2.01, 39.45], [-2.83, 3.79, 38.0], [-3.88, 1.97, 37.23], [-4.77, 3.73, 36.45], [-3.8, 1.82, 34.98], [-4.84, 3.75, 34.35], [-2.84, 3.81, 33.65], [-3.91, -1.5, 52.65], [-4.93, 0.23, 51.84], [-2.86, 0.27, 51.11], [-4.92, 0.24, 49.7], [-2.88, 0.25, 48.96], [-3.94, -1.55, 48.22], [-2.9, 0.21, 46.76], [-3.96, -1.57, 46.03], [-4.93, 0.22, 45.29], [-3.96, -1.58, 43.84], [-4.94, 0.22, 43.1], [-2.89, 0.22, 42.37], [-4.94, 0.21, 40.92], [-2.9, 0.22, 40.18], [-3.95, -1.57, 39.45], [-2.9, 0.17, 37.93], [-3.97, -1.62, 37.3], [-4.96, 0.2, 36.5], [-3.97, -1.68, 35.19], [-4.92, 0.06, 34.39], [-3.14, -0.26, 33.31], [-0.82, 0.29, 52.65], [-1.83, 2.02, 51.84], [-9.06, -3.3, 51.11], [-1.83, 2.03, 49.7], [-9.08, -3.33, 48.96], [-0.84, 0.24, 48.22], [-9.1, -3.37, 46.76], [-0.86, 0.22, 46.03], [-1.83, 2.01, 45.29], [-0.86, 0.21, 43.84], [-1.84, 2.0, 43.1], [-9.09, -3.35, 42.37], [-1.84, 2.0, 40.92], [-9.09, -3.36, 40.18], [-0.85, 0.22, 39.45], [-9.11, -3.38, 37.99], [-0.87, 0.19, 37.26], [-1.82, 2.06, 36.51], [-1.06, 0.24, 34.99], [-1.75, 2.18, 34.4], [-9.09, -3.35, 33.64]], "relaxed_positions_A": [[-8.64, -0.34, 7.83], [-8.95, -3.84, 8.67], [-5.72, 1.66, 8.64], [-1.22, 0.62, 8.89], [-8.89, -1.94, 8.75], [-7.39, 0.72, 8.71], [-5.74, 3.48, 8.84], [-10.18, 0.59, 8.72], [-4.17, 0.65, 8.85], [-2.55, 3.33, 8.92], [-5.85, -1.99, 8.98], [-7.27, -1.12, 10.17], [-8.78, 1.63, 10.0], [-10.42, -1.15, 10.02], [-4.16, 4.21, 9.81], [-2.67, 1.54, 9.93], [-4.25, -1.08, 9.92], [-8.86, -0.19, 11.06], [-2.79, -0.18, 11.13], [-10.46, -2.86, 11.17], [-7.3, 2.49, 11.16], [-7.28, -2.9, 11.19], [-11.84, -0.32, 11.18], [-4.04, 2.52, 11.14], [-5.73, -0.32, 11.2], [-8.88, -3.86, 11.81], [-5.61, 1.56, 11.78], [-5.78, -1.98, 12.46], [-2.7, 3.38, 12.42], [-8.97, -0.12, 13.15], [-2.85, -0.12, 13.15], [-10.57, -1.11, 13.76], [-8.87, 1.76, 13.76], [-4.45, -1.11, 13.76], [-2.76, 1.76, 13.76], [-7.32, -1.1, 13.76], [-4.14, 4.26, 13.76], [-8.91, -3.78, 13.77], [-5.74, 1.59, 13.77], [-7.31, 2.52, 14.92], [-5.84, -0.16, 14.92], [-7.43, -2.85, 14.92], [-10.49, -2.85, 14.92], [-11.96, -0.16, 14.92], [-4.25, 2.52, 14.92], [-5.95, -1.91, 16.07], [-2.77, 3.45, 16.07], [-10.48, 0.78, 16.07], [-4.37, 0.78, 16.07], [-7.23, 0.78, 16.08], [-8.93, -2.08, 16.08], [-1.11, 0.78, 16.08], [-5.75, 3.28, 16.08], [-8.84, -0.2, 16.68], [-2.72, -0.2, 16.68], [-5.85, 1.65, 17.38], [-9.03, -3.71, 17.38], [-6.04, -1.86, 18.07], [-2.86, 3.51, 18.07], [-7.64, -2.84, 18.68], [-5.95, 0.02, 18.68], [-4.47, 2.52, 18.68], [-12.06, 0.02, 18.68], [-7.33, 2.53, 18.69], [-10.51, -2.84, 18.69], [-8.93, -0.15, 18.69], [-2.81, -0.15, 18.69], [-4.38, 0.79, 19.84], [-5.85, 3.47, 19.84], [-7.44, 0.79, 19.84], [-10.5, 0.79, 19.84], [-9.03, -1.9, 19.84], [-1.33, 0.79, 19.84], [-5.96, 1.72, 20.99], [-9.14, -3.65, 20.99], [-7.56, -0.96, 20.99], [-4.38, 4.41, 20.99], [-4.3, -0.95, 21.0], [-8.94, 1.55, 21.0], [-10.42, -0.95, 21.0], [-2.82, 1.55, 21.0], [-5.91, -1.94, 21.61], [-2.73, 3.43, 21.61], [-2.92, -0.08, 22.3], [-9.04, -0.08, 22.3], [-6.05, 1.77, 23.0], [-9.23, -3.59, 23.0], [-7.66, 0.79, 23.61], [-3.02, -1.71, 23.61], [-1.54, 0.79, 23.61], [-9.14, -1.71, 23.61], [-4.4, 0.8, 23.61], [-10.52, 0.8, 23.61], [-6.0, -1.88, 23.62], [-2.82, 3.48, 23.62], [-4.4, 4.42, 24.76], [-2.93, 1.73, 24.76], [-4.52, -0.95, 24.76], [-7.58, -0.95, 24.76], [-9.04, 1.73, 24.76], [-10.63, -0.95, 24.76], [-3.03, -0.02, 25.91], [-9.15, -0.02, 25.91], [-7.57, 2.67, 25.92], [-10.75, -2.69, 25.92], [-4.32, 2.68, 25.92], [-6.01, -0.18, 25.92], [-7.49, -2.69, 25.92], [-12.13, -0.18, 25.92], [-5.91, 1.7, 26.48], [-9.1, -3.67, 26.62], [-2.84, 3.58, 27.26], [-6.18, -1.83, 27.21], [-3.06, 0.06, 27.87], [-9.27, 0.01, 27.91], [-4.69, -0.91, 28.41], [-2.98, 1.9, 28.5], [-10.83, -0.92, 28.63], [-6.26, -3.48, 28.52], [-4.37, 4.48, 28.51], [-7.62, -0.96, 28.54], [-6.0, 1.74, 28.51], [-9.19, -3.59, 28.66], [-10.72, -2.64, 29.94], [-9.31, -5.34, 29.83], [-4.46, 2.71, 29.57], [-4.66, -2.68, 29.46], [-6.09, -0.05, 29.59], [-7.69, -2.7, 29.82], [-3.08, 3.58, 30.78], [-6.1, -1.76, 30.69], [-4.69, 0.97, 30.83], [-7.81, -4.44, 30.97], [-1.42, 0.96, 30.96], [-6.01, 3.49, 30.71], [-7.48, 0.93, 30.79], [-9.1, -1.88, 31.01], [-3.01, -0.0, 31.18], [-9.11, -0.02, 31.1], [-6.22, 1.94, 31.76], [-10.03, -1.5, 52.58], [-11.04, 0.23, 51.77], [-8.98, 0.28, 51.04], [-11.04, 0.24, 49.64], [-9.0, 0.25, 48.89], [-10.06, -1.54, 48.16], [-9.02, 0.21, 46.69], [-10.07, -1.57, 45.96], [-11.05, 0.22, 45.22], [-10.08, -1.58, 43.77], [-11.05, 0.22, 43.04], [-9.01, 0.22, 42.3], [-11.06, 0.21, 40.85], [-9.01, 0.22, 40.12], [-10.07, -1.56, 39.38], [-9.07, 0.19, 37.91], [-10.1, -1.57, 37.19], [-11.14, 0.19, 36.35], [-10.05, -1.57, 35.02], [-11.1, 0.23, 34.19], [-9.06, 0.19, 33.45], [-6.93, 0.29, 52.58], [-7.94, 2.02, 51.77], [-5.88, 2.06, 51.04], [-7.94, 2.03, 49.64], [-5.9, 2.04, 48.89], [-6.96, 0.24, 48.16], [-5.92, 2.0, 46.69], [-6.97, 0.22, 45.96], [-7.95, 2.01, 45.22], [-6.98, 0.21, 43.77], [-7.95, 2.01, 43.04], [-5.91, 2.01, 42.3], [-7.96, 2.0, 40.85], [-5.92, 2.01, 40.12], [-6.97, 0.22, 39.38], [-5.92, 1.99, 37.92], [-6.99, 0.17, 37.17], [-7.98, 1.96, 36.49], [-7.04, 0.16, 35.03], [-8.03, 1.96, 34.39], [-5.95, 1.93, 33.61], [-7.01, -3.29, 52.58], [-8.02, -1.56, 51.77], [-5.96, -1.51, 51.04], [-8.02, -1.55, 49.64], [-5.98, -1.54, 48.89], [-7.04, -3.33, 48.16], [-6.0, -1.58, 46.69], [-7.05, -3.36, 45.96], [-8.03, -1.56, 45.22], [-7.06, -3.36, 43.77], [-8.03, -1.57, 43.04], [-5.99, -1.56, 42.3], [-8.04, -1.58, 40.85], [-6.0, -1.57, 40.12], [-7.05, -3.35, 39.38], [-6.0, -1.61, 37.92], [-7.1, -3.38, 37.19], [-8.04, -1.6, 36.44], [-7.07, -3.42, 35.06], [-8.03, -1.6, 34.23], [-6.01, -1.65, 33.58], [-3.83, 2.08, 52.58], [-4.85, 3.81, 51.77], [-2.78, 3.85, 51.04], [-4.84, 3.82, 49.64], [-2.8, 3.83, 48.89], [-3.86, 2.03, 48.16], [-2.82, 3.79, 46.69], [-3.88, 2.01, 45.96], [-4.85, 3.8, 45.22], [-3.88, 2.0, 43.77], [-4.86, 3.8, 43.04], [-2.81, 3.8, 42.3], [-4.86, 3.79, 40.85], [-2.82, 3.8, 40.12], [-3.87, 2.01, 39.38], [-2.83, 3.8, 37.94], [-3.88, 1.96, 37.14], [-4.79, 3.71, 36.39], [-3.8, 1.82, 34.94], [-4.85, 3.77, 34.27], [-2.84, 3.83, 33.61], [-3.91, -1.5, 52.58], [-4.93, 0.23, 51.77], [-2.86, 0.28, 51.04], [-4.92, 0.24, 49.64], [-2.88, 0.25, 48.89], [-3.94, -1.54, 48.16], [-2.9, 0.21, 46.69], [-3.96, -1.57, 45.96], [-4.93, 0.22, 45.22], [-3.96, -1.58, 43.77], [-4.94, 0.22, 43.04], [-2.89, 0.22, 42.3], [-4.94, 0.21, 40.85], [-2.9, 0.22, 40.12], [-3.95, -1.56, 39.38], [-2.89, 0.16, 37.87], [-3.96, -1.62, 37.22], [-4.97, 0.21, 36.45], [-3.98, -1.66, 35.13], [-4.92, 0.06, 34.31], [-3.13, -0.23, 33.27], [-0.82, 0.29, 52.58], [-1.83, 2.02, 51.77], [-9.06, -3.3, 51.04], [-1.83, 2.03, 49.64], [-9.08, -3.33, 48.89], [-0.84, 0.24, 48.16], [-9.1, -3.36, 46.69], [-0.86, 0.22, 45.96], [-1.83, 2.01, 45.22], [-0.86, 0.21, 43.77], [-1.84, 2.01, 43.04], [-9.09, -3.35, 42.3], [-1.84, 2.0, 40.85], [-9.09, -3.36, 40.12], [-0.85, 0.22, 39.38], [-9.11, -3.39, 37.92], [-0.87, 0.19, 37.15], [-1.83, 2.07, 36.45], [-1.09, 0.24, 34.97], [-1.75, 2.15, 34.31], [-9.08, -3.38, 33.6]], "largest_force_eV_per_A": 0.054}, "notes_on_the_results": {"warnings": ["Zn₂SnO₄'s bare levels, and so the dipole, are those of its partly filled plane, and may be far from a real surface's. So may the line-up, where the crystals hardly bond."]}, "run_times": ["structure search with the learned potential PET-MAD and D3 (266 atoms): 1,218 s on 16 vCPUs (AMD EPYC).", "r²SCAN+rVV10 potentials and edges of a bulk crystal in our DFT code, 2 runs (3 to 14 atoms): 7 to 10 s each on 16 vCPUs (AMD EPYC, Intel Xeon).", "HSE06 band edges of a bulk crystal in our DFT code, 2 runs (3 to 14 atoms): 8 to 15 s each on 16 vCPUs (AMD EPYC, Intel Xeon).", "r²SCAN+rVV10 relaxation of a slab in our DFT code, 3 runs (126 to 266 atoms): 163 to 4,390 s each on 16 vCPUs (Intel Xeon).", "r²SCAN+rVV10 single point of a slab in our DFT code, 3 runs (126 to 266 atoms): 119 to 570 s each on 16 vCPUs (Intel Xeon)."]}